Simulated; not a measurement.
{"film": "amorphous Ga–Zn oxide (Ga:Zn = 5:1)", "defect": "an added H₂ molecule", "series": "H₂ molecules in amorphous Ga–Zn oxide (Ga:Zn = 5:1), from site to site", "method": "Plane-wave PAW DFT in our DFT code, at the one k-point (¼, ¼, ¼) and at the film's own fixed lattice. r²SCAN found the structures, with the middle of a smooth cutoff at 330 eV in the searches and then at 540 eV. HSE06, DD-PBE0 and HISS are single points at those structures, at 510 eV. DD-PBE0 has 1/ε∞ = 0.309 of exact exchange, by the film's calculated ε∞, and HISS is a double range-separated hybrid. An even number of electrons was relaxed without spin, and then tested for a lower magnetic state in r²SCAN, but in the hybrids only at saddles with a narrow gap. \"HSE06, relaxed\" is no single point, but has each structure converged again in HSE06. At each charge DFT relaxed starting structures about the site, and for a full shell that stayed there a learned potential proposed more. The lowest form at the site was taken, which needn't be the lowest in the cell. Where hops were searched, it then settled, step by step, into any lower minimum that it reaches with its electrons kept, either over less than 0.2 eV or, if that minimum is no hop away, by a way no higher than its lowest hop. Values are for the settled form unless they say otherwise. Only intact H₂ was searched, and a split pair may lie lower. Its turning is treated as a harmonic vibration, which is crude in a wide void. A hop moves an O or H by over 1.5 Å to another site, or changes what an H is bonded to. It keeps any trapped electrons at every minimum and saddle on its way, and in r²SCAN has a barrier back of at least 0.15 eV. Its barrier is r²SCAN's highest saddle over the start, with no zero-point energy or correction for images. Where it has several, those within 0.1 eV of that one were tested too, and some lower ones, as where its prefactor is large. Its rate adds the waiting time over any of them that lengthens the wait by a quarter or more in some method. An untested one may still be the slowest. A rate is along that one way, and counts no time in any minimum but the start. A hop's end may fall further. A single hop may be undone, so these aren't the activation energies of diffusion. Climbing-image nudged elastic bands (NEBs) ran towards the likeliest neighbouring minima. A saddle was sought at each hump, and any that converged was relaxed down both sides, until saddles, or NEBs with no hump, joined the two ends, or a few rounds had run. The lowest hops found are given, with each sort of end in turn. Rates are from harmonic transition-state theory with quantum modes and no thermal expansion, times Skodje and Truhlar's tunnelling factor for a parabolic barrier. A prefactor is one saddle's rate divided by exp(−barrier/kT), so it includes the zero-point energy, which the barrier leaves out. Every method's rate has r²SCAN's prefactor, in which any other mode within 15 cm⁻¹ of zero counts as 15. The modes are the whole cell's, at the lower cutoff. Structures and charges are r²SCAN's. In, Ga and Zn count as bonded to O within 2.65, 2.35 and 2.5 Å, and to H within 2.45, 2.2 and 2.25. A bond to O is broken or made if it passes that by 0.15 Å on both sides. Coordinates are in Å from the O, the vacant site, the H or the middle of two H.", "film's_making": "The film is modelled by 8 cubic, periodic and stoichiometric cells of 174 atoms, with no surface and no hydrogen of their own. A learned potential cooled each from a melt, at 10 K/ps from 1,900 to 700 K, at no pressure. r²SCAN relaxed the cells to zero pressure, though a cube keeps a shear stress of about 1 GPa, and aged them: it put a vacancy (neutral, and +2) or a proton at each O, or a hydride beside each metal atom, relaxed, undid that and relaxed again, and kept any form that was over 0.04 eV lower with no O–O or metal–metal bond. A wider search can still find lower ones. A sputtered or ALD film isn't made so, and its structure may differ.", "known_errors": "At 34 sites r²SCAN's search was repeated with twice the effort and another seed. Of their 50 lowest barriers, 37 stayed within 0.05 eV. The rest moved by a median of 24%, and three several-fold, mostly as the defect began in another form. At the full cutoff and with opposite finite differences, 12 hops' r²SCAN prefactors moved by 0.08 of a decade (root mean square; 20%), but the harmonic approximation itself wasn't tested. Converged again in cells eight times as large, in r²SCAN at the lower cutoff, 61 barriers moved by 0.10 eV (root mean square; 12% of their mean), and most where the defect rearranges the film widely. Nine more had saddles whose filled level lay over r²SCAN's conduction edge or within 0.3 eV of it, and at least four of those ionised. Even with their electrons kept at the defect, the nine fell by 25% on average (17% in HSE06 at those structures), and two by over 75%. At the same structures, 31 r²SCAN barriers differed in VASP by 0.05 eV (root mean square; 6%). Against the RPA at the same structures, 36 barriers of defects with H were on average 12% lower in r²SCAN, and 7 to 8% in HSE06 and DD-PBE0, while HISS's scattered by 12%. For 24 of bare vacancies, the root mean square difference was 5% in HSE06 and DD-PBE0, 10% in r²SCAN and 14% in HISS.", "lab_check": "We found no measured barrier or rate that is known to be this defect's, so these values are unchecked. Models of films' anneals and transistors' drift that were built on like calculations have missed their tests against measurements.", "cell": {"atoms": "Ga60 Zn12 O102", "side_Å": 12.78, "film's_density_g/cm³": 5.2}, "site": "cell 6, site 99, an O that was chosen beside its cell's widest void", "charges": [{"charge": "0", "start": {"hydrogen_is": "H₂", "hydrogen": [{"nearest_O_Å": 2.253, "other_H_Å": 0.741, "Bader_charge_e": -0.09}, {"nearest_O_Å": 1.952, "other_H_Å": 0.741, "Bader_charge_e": 0.08}]}, "search": "33 relaxations at neighbouring places, 28 NEBs and 31 saddles", "hops": [{"hop": "H₂ moves to another place", "saddles_on_the_way": 1, "H_moves_Å": [2.55, 2.9], "film's_change": {"furthest_move": "O by 0.19 Å"}, "saddle": {"its_unstable_mode_moves_most": "H", "hydrogen": [{"nearest_O_Å": 2.021, "other_H_Å": 0.742, "Bader_charge_e": 0.01}, {"nearest_O_Å": 2.03, "other_H_Å": 0.742, "Bader_charge_e": -0.03}], "atoms_within_3.5_Å_of_the_moving_H_xyz": "H 0.00 0.00 0.00; H -0.58 0.45 -0.12; O 0.20 -1.92 0.59; O 1.37 1.46 1.25; O -0.96 2.28 -0.90; Ga -1.64 -1.99 0.58; Zn -0.31 1.22 -2.43; O -2.48 -1.12 -0.77; O -0.26 -0.78 -2.78; Zn 0.84 2.83 -0.17; Ga 0.69 -1.61 2.38; Ga 0.16 1.42 2.63; O -0.46 -0.29 2.95; O 1.49 1.96 -2.35; Ga 1.46 -3.11 -0.11; Ga -1.99 -1.37 -2.48", "imaginary_wavenumber_cm⁻¹": 213}, "end": {"hydrogen_is": "H₂", "hydrogen": [{"nearest_O_Å": 2.175, "other_H_Å": 0.744, "Bader_charge_e": 0.04}, {"nearest_O_Å": 2.334, "other_H_Å": 0.744, "Bader_charge_e": -0.05}]}, "end_over_the_start_eV": {"r²SCAN": 0.03, "HSE06": 0.05, "DD-PBE0": 0.05, "HISS": 0.08, "HSE06, relaxed": 0.05}, "barrier_eV": {"r²SCAN": 0.2, "HSE06": 0.2, "DD-PBE0": 0.21, "HISS": 0.23, "HSE06, relaxed": 0.2}, "barrier's_range_across_methods": {"eV": 0.03, "percent_of_their_mean": 14}, "zero-point_change_eV": 0.01, "rates": {"100 °C": {"prefactor_THz": 1.3, "log10_of_the_rate_per_second": {"r²SCAN": 9.4, "HSE06": 9.4, "DD-PBE0": 9.3, "HISS": 9.0, "HSE06, relaxed": 9.4}, "range_in_decades": 0.4, "H's_rate_over_D's": 1.3}, "250 °C": {"prefactor_THz": 1.4, "log10_of_the_rate_per_second": {"r²SCAN": 10.2, "HSE06": 10.2, "DD-PBE0": 10.2, "HISS": 9.9, "HSE06, relaxed": 10.2}, "range_in_decades": 0.3, "H's_rate_over_D's": 1.3}, "400 °C": {"prefactor_THz": 1.4, "log10_of_the_rate_per_second": {"r²SCAN": 10.7, "HSE06": 10.6, "DD-PBE0": 10.6, "HISS": 10.4, "HSE06, relaxed": 10.6}, "range_in_decades": 0.2, "H's_rate_over_D's": 1.4}}}, {"hop": "from H₂ to one H on metal and a hydroxyl", "saddles_on_the_way": 1, "H_moves_Å": [2.26, 2.34], "film's_change": {"furthest_move": "O by 0.71 Å", "move_over_0.5_Å": "1 O", "bonds_broken": "1 Zn–O"}, "saddle": {"its_unstable_mode_moves_most": "H", "hydrogen": [{"nearest_O_Å": 2.239, "its_metals": "Zn at 1.76 Å (3 O)", "other_H_Å": 0.899, "Bader_charge_e": -0.31}, {"nearest_O_Å": 1.353, "next_O_Å": 2.79, "between_those_O_Å": 3.67, "nearest_O's_metals": "Ga at 1.82 Å (4 O), Zn at 1.97 Å (4 O)", "its_metals": "Zn at 1.90 Å (3 O)", "other_H_Å": 0.899, "Bader_charge_e": 0.33}], "atoms_within_3.5_Å_of_the_moving_H_xyz": "H 0.00 0.00 0.00; H 0.38 -0.76 -0.29; O -0.39 1.27 0.26; Zn 0.42 0.05 -1.85; Zn 1.42 1.92 0.69; Ga -2.14 1.50 0.69; O -1.88 -2.07 -0.04; O 1.90 0.47 2.03; O 2.07 1.00 -1.70; O 0.27 -1.96 -2.41; O 0.75 -2.74 1.31; Ga -1.41 -2.37 -1.74; Ga -1.09 -2.92 1.33; O -0.52 0.99 -3.23; Ga 0.67 0.50 3.39", "imaginary_wavenumber_cm⁻¹": 683}, "end": {"hydrogen_is": "one H on metal and a hydroxyl", "hydrogen": [{"nearest_O_Å": 2.36, "its_metals": "Zn at 1.60 Å (3 O), Ga at 1.97 Å (4 O)", "other_H_Å": 1.421, "Bader_charge_e": -0.46}, {"nearest_O_Å": 0.984, "next_O_Å": 2.91, "between_those_O_Å": 2.88, "nearest_O's_metals": "Ga at 1.87 Å (4 O), Zn at 2.06 Å (4 O)", "other_H_Å": 1.421, "Bader_charge_e": 0.57}]}, "end_over_the_start_eV": {"r²SCAN": 0.33, "HSE06": 0.3, "DD-PBE0": 0.31, "HISS": 0.43, "HSE06, relaxed": 0.3}, "barrier_eV": {"r²SCAN": 0.78, "HSE06": 0.81, "DD-PBE0": 0.83, "HISS": 0.94, "HSE06, relaxed": 0.81}, "barrier's_range_across_methods": {"eV": 0.16, "percent_of_their_mean": 19}, "zero-point_change_eV": -0.01, "rates": {"100 °C": {"prefactor_THz": 5.1, "log10_of_the_rate_per_second": {"r²SCAN": 2.1, "HSE06": 1.8, "DD-PBE0": 1.5, "HISS": 0.0, "HSE06, relaxed": 1.8}, "range_in_decades": 2.1, "H's_rate_over_D's": 2.1}, "250 °C": {"prefactor_THz": 3.2, "log10_of_the_rate_per_second": {"r²SCAN": 5.0, "HSE06": 4.7, "DD-PBE0": 4.5, "HISS": 3.5, "HSE06, relaxed": 4.7}, "range_in_decades": 1.5, "H's_rate_over_D's": 2.0}, "400 °C": {"prefactor_THz": 2.4, "log10_of_the_rate_per_second": {"r²SCAN": 6.5, "HSE06": 6.3, "DD-PBE0": 6.1, "HISS": 5.4, "HSE06, relaxed": 6.3}, "range_in_decades": 1.2, "H's_rate_over_D's": 1.9}}}, {"hop": "from H₂ to one H on metal and a hydroxyl", "saddles_on_the_way": 2, "H_moves_Å": [1.97, 0.95], "film's_change": {"furthest_move": "O by 1.02 Å", "move_over_0.5_Å": "1 O", "bonds_broken": "1 Zn–O", "bonds_made": "1 Ga–O"}, "saddle": {"its_unstable_mode_moves_most": "H", "hydrogen": [{"nearest_O_Å": 2.449, "its_metals": "Zn at 1.65 Å (4 O)", "other_H_Å": 1.446, "Bader_charge_e": -0.45}, {"nearest_O_Å": 1.012, "next_O_Å": 2.83, "between_those_O_Å": 3.21, "nearest_O's_metals": "Ga at 1.85 Å (4 O), Ga at 1.98 Å (5 O)", "other_H_Å": 1.446, "Bader_charge_e": 0.59}], "atoms_within_3.5_Å_of_the_moving_H_xyz": "H 0.00 0.00 0.00; H 0.50 0.41 1.30; Zn -0.72 0.70 -1.32; O 0.68 0.66 2.26; O -1.71 1.94 0.02; O 0.91 1.57 -2.04; O -0.45 -2.25 1.50; O 2.11 -1.10 -1.38; O -0.93 -1.36 -2.21; Ga 0.73 -2.09 -2.12; Zn -0.27 3.05 0.45; Ga 2.41 0.65 -2.02; O -3.04 -1.50 0.10", "imaginary_wavenumber_cm⁻¹": 87}, "end": {"hydrogen_is": "one H on metal and a hydroxyl", "hydrogen": [{"nearest_O_Å": 2.346, "its_metals": "Zn at 1.61 Å (3 O), Ga at 1.78 Å (4 O)", "other_H_Å": 3.175, "Bader_charge_e": -0.44}, {"nearest_O_Å": 0.969, "next_O_Å": 2.53, "between_those_O_Å": 3.3, "nearest_O's_metals": "Ga at 1.90 Å (4 O), Ga at 2.14 Å (5 O), Zn at 2.31 Å (5 O)", "other_H_Å": 3.175, "Bader_charge_e": 0.61}]}, "end_over_the_start_eV": {"r²SCAN": 0.39, "HSE06": 0.41, "DD-PBE0": 0.44, "HISS": 0.57, "HSE06, relaxed": 0.41}, "barrier_eV": {"r²SCAN": 0.91, "HSE06": 0.95, "DD-PBE0": 0.98, "HISS": 1.06, "HSE06, relaxed": 0.95}, "barrier's_range_across_methods": {"eV": 0.15, "percent_of_their_mean": 15}, "zero-point_change_eV": 0.02, "rates": {"100 °C": {"prefactor_THz": 3.3, "log10_of_the_rate_per_second": {"r²SCAN": 0.2, "HSE06": -0.4, "DD-PBE0": -0.7, "HISS": -1.8, "HSE06, relaxed": -0.3}, "range_in_decades": 2.0, "H's_rate_over_D's": 1.1}, "250 °C": {"prefactor_THz": 3.1, "log10_of_the_rate_per_second": {"r²SCAN": 3.7, "HSE06": 3.3, "DD-PBE0": 3.1, "HISS": 2.3, "HSE06, relaxed": 3.3}, "range_in_decades": 1.4, "H's_rate_over_D's": 1.2}, "400 °C": {"prefactor_THz": 2.9, "log10_of_the_rate_per_second": {"r²SCAN": 5.6, "HSE06": 5.3, "DD-PBE0": 5.1, "HISS": 4.5, "HSE06, relaxed": 5.3}, "range_in_decades": 1.1, "H's_rate_over_D's": 1.3}}}]}], "note_on_the_runs": "A run of rough relaxations has up to four, with the time of all and the steps of the longest.", "run_times": ["rough r²SCAN relaxations of a search, in our DFT code, 9 runs (176 atoms): 409 to 2,205 s each on 4 vCPUs (AMD EPYC, Intel Xeon).", "rough r²SCAN bands, with their saddles and descents, in our DFT code, 19 runs (176 atoms): 379 to 16,424 s each on 4 vCPUs (AMD EPYC, Intel Xeon).", "rough r²SCAN bands, with their saddles and descents, in our DFT code, 6 runs (176 atoms): 377 to 2,070 s each on 8 vCPUs (AMD EPYC, Intel Xeon).", "rough r²SCAN bands, with their saddles and descents, in our DFT code, 3 runs (176 atoms): 37 to 44 s each on one H100.", "r²SCAN saddle search and single point, in our DFT code, 3 runs (176 atoms): 14 to 20 s each on one H100.", "single points in HSE06, DD-PBE0, HISS, with the search for lower states, in our DFT code, 6 runs (176 atoms): 37 to 45 s each on one H100.", "HSE06 saddle search and single point, in our DFT code, 3 runs (176 atoms): 26 to 32 s each on one H100.", "r²SCAN relaxation and single point, in our DFT code, 3 runs (176 atoms): 13 to 20 s each on one H100.", "HSE06 relaxation and single point, in our DFT code, 3 runs (176 atoms): 22 to 24 s each on one H100.", "the whole cell's rough r²SCAN force constants, by finite differences, in our DFT code, 4 runs (176 atoms): 173 to 186 s each on one H100."]}